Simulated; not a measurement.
{"series": "O replaced by 2 Cl, on bare α-Al₂O₃(1-102)", "what_changes": "the coverage", "about": "These values are gathered from the members' own records, and the series may have further members that aren't given here. A pair of members is compared in the methods that have both. The methods disagree on it if two put it in opposite orders, each by more than any stated margin, and it's otherwise too close to tell if one is within that margin. Signs are counted likewise. A percentage is null where the mean size is within the margin. Agreement between methods doesn't show that they're right.", "quantities": [{"quantity": "the mean energy of O(surface) + 2 HCl(g) → 2 Cl(surface) + H₂O(g), in eV", "methods_and_checks": ["r²SCAN+rVV10, on the lowest structures that a search on learned potentials and DFT's relaxations found. A mean or a change counts from the starting surface. RPBE, rev-vdW-DF2 and HSE06 are single points on the r²SCAN+rVV10 structures and lattice, and of those only rev-vdW-DF2 has dispersion. The cell keeps the untreated lattice, so a modified layer can be strained. Energies have no zero-point, thermal or spin–orbit terms, and none is a barrier. These values haven't been checked against measurements."], "members": [{"member": "0.8 per nm², or 1/5 for each (1×1) cell of the unreconstructed face", "note": "The added atoms lie on the surface, and break none of its back bonds.", "r²SCAN+rVV10": -1.14, "RPBE": -0.74, "rev-vdW-DF2": -1.03, "HSE06": -0.9}, {"member": "1.6 per nm², or 2/5 for each (1×1) cell of the unreconstructed face", "note": "Back bonds broken in the cell, besides those of the atoms that were exchanged: 3. Added atoms that lie beneath a neighbour: 0. Atoms other than H, N, O, S and halogens that lie over 1.2 Å from the starting places that they best match: 2 Al (up to 1.9 Å). New bonds among the surface's own atoms: 2 Al–O.", "r²SCAN+rVV10": -1.27, "RPBE": -1.07, "rev-vdW-DF2": -1.2, "HSE06": -1.12}, {"member": "4.1 per nm², or 1 for each (1×1) cell of the unreconstructed face", "note": "Back bonds broken in the cell, besides those of the atoms that were exchanged: 12. Added atoms that lie beneath a neighbour: 0. Atoms other than H, N, O, S and halogens that lie over 1.2 Å from the starting places that they best match: 4 Al (up to 7.5 Å; 1 lifted by over 1.5 Å, and at most 2.9). New bonds among the surface's own atoms: 7 Al–O.", "r²SCAN+rVV10": -1.17, "RPBE": -0.8, "rev-vdW-DF2": -1.08, "HSE06": -0.96}, {"member": "6.6 per nm², or 8/5 for each (1×1) cell of the unreconstructed face", "note": "Back bonds broken in the cell, besides those of the atoms that were exchanged: 5. Added atoms that lie beneath a neighbour: 3. Atoms other than H, N, O, S and halogens that lie over 1.2 Å from the starting places that they best match: 5 Al (up to 6.3 Å; 2 lifted by over 1.5 Å, and at most 4.7). New bonds among the surface's own atoms: 3 Al–O.", "r²SCAN+rVV10": -0.64, "RPBE": -0.23, "rev-vdW-DF2": -0.58, "HSE06": -0.44}], "agreement": {"margin": 0.03, "all methods": {"on_each_member's_sign": {"agree": 4, "disagree": 0}, "on_each_pair's_order": {"agree": 5, "disagree": 0, "too_close_to_tell": 1}}, "RPBE against r²SCAN+rVV10": {"on_each_member's_sign": {"agree": 4, "disagree": 0}, "on_each_pair's_order": {"agree": 5, "disagree": 0, "too_close_to_tell": 1}, "mean_difference": 0.345, "mean_absolute_difference_as_percent_of_the_mean_size": 32.7, "mean_absolute_difference_in_changes_between_members_as_percent_of_their_mean_size": 34.4}, "rev-vdW-DF2 against r²SCAN+rVV10": {"on_each_member's_sign": {"agree": 4, "disagree": 0}, "on_each_pair's_order": {"agree": 5, "disagree": 0, "too_close_to_tell": 1}, "mean_difference": 0.0825, "mean_absolute_difference_as_percent_of_the_mean_size": 7.8, "mean_absolute_difference_in_changes_between_members_as_percent_of_their_mean_size": 8.9}, "HSE06 against r²SCAN+rVV10": {"on_each_member's_sign": {"agree": 4, "disagree": 0}, "on_each_pair's_order": {"agree": 5, "disagree": 0, "too_close_to_tell": 1}, "mean_difference": 0.2, "mean_absolute_difference_as_percent_of_the_mean_size": 19.0, "mean_absolute_difference_in_changes_between_members_as_percent_of_their_mean_size": 14.6}}}, {"quantity": "the rise of the vacuum level over the slab's inside, in eV", "methods_and_checks": [{"for": ["0.8 per nm², or 1/5 for each (1×1) cell of the unreconstructed face"], "about": "r²SCAN+rVV10, on the lowest structures that a search on learned potentials and DFT's relaxations found. A mean or a change counts from the starting surface. RPBE, rev-vdW-DF2 and HSE06 are single points on the r²SCAN+rVV10 structures and lattice, and of those only rev-vdW-DF2 has dispersion. The cell keeps the untreated lattice, so a modified layer can be strained. Energies have no zero-point, thermal or spin–orbit terms, and none is a barrier. These values haven't been checked against measurements."}, {"for": ["1.6 per nm², or 2/5 for each (1×1) cell of the unreconstructed face", "4.1 per nm², or 1 for each (1×1) cell of the unreconstructed face", "6.6 per nm², or 8/5 for each (1×1) cell of the unreconstructed face"], "about": "r²SCAN+rVV10, on the lowest structures that a search on learned potentials and DFT's relaxations found. A mean or a change counts from the starting surface. RPBE, rev-vdW-DF2 and HSE06 are single points on the r²SCAN+rVV10 structures and lattice, and of those only rev-vdW-DF2 has dispersion. The cell keeps the untreated lattice, so a modified layer can be strained. Energies have no zero-point, thermal or spin–orbit terms, and none is a barrier. These values haven't been checked against measurements. A rebuilt layer's shift of levels depends on the structure that its search ended in, which all the methods share. In 76 such layers a second search moved it by a mean 22% (0.24 eV) in r²SCAN+rVV10, and by up to 2 eV, with a change of sign. It moved 78 plain overlayers' shifts by a mean 4%, and seven of those by 0.05 to 0.5 eV."}], "members": [{"member": "0.8 per nm², or 1/5 for each (1×1) cell of the unreconstructed face", "r²SCAN+rVV10": 0.84, "RPBE": 0.84, "rev-vdW-DF2": 0.8, "HSE06": 0.87}, {"member": "1.6 per nm², or 2/5 for each (1×1) cell of the unreconstructed face", "r²SCAN+rVV10": 0.98, "RPBE": 0.98, "rev-vdW-DF2": 0.9, "HSE06": 1.03}, {"member": "4.1 per nm², or 1 for each (1×1) cell of the unreconstructed face", "r²SCAN+rVV10": 1.68, "RPBE": 1.66, "rev-vdW-DF2": 1.54, "HSE06": 1.76}, {"member": "6.6 per nm², or 8/5 for each (1×1) cell of the unreconstructed face", "r²SCAN+rVV10": 2.34, "RPBE": 2.31, "rev-vdW-DF2": 2.17, "HSE06": 2.43}], "agreement": {"margin": 0.03, "all methods": {"on_each_member's_sign": {"agree": 4, "disagree": 0}, "on_each_pair's_order": {"agree": 6, "disagree": 0}}, "RPBE against r²SCAN+rVV10": {"on_each_member's_sign": {"agree": 4, "disagree": 0}, "on_each_pair's_order": {"agree": 6, "disagree": 0}, "mean_difference": -0.0125, "mean_absolute_difference_as_percent_of_the_mean_size": 0.9, "mean_absolute_difference_in_changes_between_members_as_percent_of_their_mean_size": 2.1}, "rev-vdW-DF2 against r²SCAN+rVV10": {"on_each_member's_sign": {"agree": 4, "disagree": 0}, "on_each_pair's_order": {"agree": 6, "disagree": 0}, "mean_difference": -0.107, "mean_absolute_difference_as_percent_of_the_mean_size": 7.4, "mean_absolute_difference_in_changes_between_members_as_percent_of_their_mean_size": 8.7}, "HSE06 against r²SCAN+rVV10": {"on_each_member's_sign": {"agree": 4, "disagree": 0}, "on_each_pair's_order": {"agree": 6, "disagree": 0}, "mean_difference": 0.0625, "mean_absolute_difference_as_percent_of_the_mean_size": 4.3, "mean_absolute_difference_in_changes_between_members_as_percent_of_their_mean_size": 4.0}}}, {"quantity": "the mean energy of O(surface) + 2 HCl(g) → 2 Cl(surface) + H₂O(g), with the RPA, in eV", "methods_and_checks": ["r²SCAN+rVV10, as for the other mean energy. The RPA is exact exchange and the random-phase approximation's correlation on PBEsol's orbitals, in the DFT code, as single points without spin on the r²SCAN+rVV10 structures, and rSE adds renormalised single excitations. The slabs have one shifted k-point, or 2×2 where that needed a large correction, and 10 Å or more of vacuum, and the response a cutoff of 200 eV, with the DFT code's own corrections for the mesh and that cutoff. A 2×2 mesh moved three such energies by at most 2%, and six with large corrections by 1 to 22% (about 0.02 eV at most). 400 eV moved three on Si(100) by about 1%. These values haven't been checked against measurements."], "members": [{"member": "0.8 per nm², or 1/5 for each (1×1) cell of the unreconstructed face", "r²SCAN+rVV10": -1.14, "RPA": -0.91, "RPA+rSE": -0.96}, {"member": "1.6 per nm², or 2/5 for each (1×1) cell of the unreconstructed face", "r²SCAN+rVV10": -1.27, "RPA": -1.09, "RPA+rSE": -1.09}, {"member": "4.1 per nm², or 1 for each (1×1) cell of the unreconstructed face", "r²SCAN+rVV10": -1.17, "RPA": -0.99, "RPA+rSE": -1.0}, {"member": "6.6 per nm², or 8/5 for each (1×1) cell of the unreconstructed face", "r²SCAN+rVV10": -0.64, "RPA": -0.48, "RPA+rSE": -0.52}], "agreement": {"margin": 0.03, "all methods": {"on_each_member's_sign": {"agree": 4, "disagree": 0}, "on_each_pair's_order": {"agree": 5, "disagree": 0, "too_close_to_tell": 1}}, "RPA against r²SCAN+rVV10": {"on_each_member's_sign": {"agree": 4, "disagree": 0}, "on_each_pair's_order": {"agree": 5, "disagree": 0, "too_close_to_tell": 1}, "mean_difference": 0.187, "mean_absolute_difference_as_percent_of_the_mean_size": 17.8, "mean_absolute_difference_in_changes_between_members_as_percent_of_their_mean_size": 10.9}, "RPA+rSE against r²SCAN+rVV10": {"on_each_member's_sign": {"agree": 4, "disagree": 0}, "on_each_pair's_order": {"agree": 5, "disagree": 0, "too_close_to_tell": 1}, "mean_difference": 0.162, "mean_absolute_difference_as_percent_of_the_mean_size": 15.4, "mean_absolute_difference_in_changes_between_members_as_percent_of_their_mean_size": 9.9}}}, {"quantity": "the energy to take off AlCl₃(g), in eV", "methods_and_checks": ["r²SCAN+rVV10. Each value is one local removal from the lowest structure that a search found, with ligands from within 5 Å. What stays behind was only relaxed, so a value is an upper bound, and can jump by several eV between members with the atom that was within reach and how well its hole heals. All the methods share those structures, so their agreement doesn't make such a jump a trend in etching. None has been checked against a measurement. RPBE, rev-vdW-DF2 and HSE06 are single points on the r²SCAN+rVV10 structures and lattice, and of those only rev-vdW-DF2 has dispersion. The cell keeps the untreated lattice, so a modified layer can be strained. Energies have no zero-point, thermal or spin–orbit terms, and none is a barrier."], "members": [{"member": "1.6 per nm², or 2/5 for each (1×1) cell of the unreconstructed face", "note": "Bonds cut: 3 Al–O and 2 Al–Cl. It had 2 of its 3 ligands, and took 1 from other atoms.", "r²SCAN+rVV10": 4.48, "RPBE": 2.52, "rev-vdW-DF2": 4.04, "HSE06": 3.54}, {"member": "4.1 per nm², or 1 for each (1×1) cell of the unreconstructed face", "note": "Bonds cut: 3 Al–O and 2 Al–Cl. It had 3 of its 3 ligands already.", "r²SCAN+rVV10": 3.81, "RPBE": 1.5, "rev-vdW-DF2": 3.45, "HSE06": 2.64}, {"member": "6.6 per nm², or 8/5 for each (1×1) cell of the unreconstructed face", "note": "Bonds cut: 2 Al–Cl. It had 3 of its 3 ligands already.", "r²SCAN+rVV10": 1.36, "RPBE": 0.35, "rev-vdW-DF2": 1.23, "HSE06": 0.81}], "agreement": {"margin": 0.03, "all methods": {"on_each_member's_sign": {"agree": 3, "disagree": 0}, "on_each_pair's_order": {"agree": 3, "disagree": 0}}, "RPBE against r²SCAN+rVV10": {"on_each_member's_sign": {"agree": 3, "disagree": 0}, "on_each_pair's_order": {"agree": 3, "disagree": 0}, "mean_difference": -1.76, "mean_absolute_difference_as_percent_of_the_mean_size": 54.7, "mean_absolute_difference_in_changes_between_members_as_percent_of_their_mean_size": 41.7}, "rev-vdW-DF2 against r²SCAN+rVV10": {"on_each_member's_sign": {"agree": 3, "disagree": 0}, "on_each_pair's_order": {"agree": 3, "disagree": 0}, "mean_difference": -0.31, "mean_absolute_difference_as_percent_of_the_mean_size": 9.6, "mean_absolute_difference_in_changes_between_members_as_percent_of_their_mean_size": 9.9}, "HSE06 against r²SCAN+rVV10": {"on_each_member's_sign": {"agree": 3, "disagree": 0}, "on_each_pair's_order": {"agree": 3, "disagree": 0}, "mean_difference": -0.887, "mean_absolute_difference_as_percent_of_the_mean_size": 27.6, "mean_absolute_difference_in_changes_between_members_as_percent_of_their_mean_size": 19.9}}}]}